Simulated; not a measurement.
{"material": "amorphous Si₅₃La₂₉Al₁₈ oxide", "family": "silicate, aluminate and oxynitride glasses", "design": {"Al": 18, "Mg": 0, "Sr": 0, "La": 29, "Y": 0, "Sc": 0, "Ta": 0, "Ti": 0, "nitrogen": 0}, "nominal_atomic_percent": {"Si": 19.17, "La": 10.49, "Al": 6.51, "O": 63.83}, "method": "One small cell of this glass, which a learned potential quenched from the melt. r²SCAN in the DFT code relaxed the atoms without spin, in a cell whose volume the potential had set, and HSE06 was run on the result. A gap lies between a cell's highest filled and lowest empty levels at Γ, so tail and defect states count. The formation energy is from the elements' crystals and O₂ and N₂ molecules, with no correction. The quench is many orders of magnitude faster than any real melt's, and the glass has no hydrogen or pores, so a deposited film may be denser or lighter. This composition may crystallise or unmix when it is really melted.", "check_against_measurements": "None of these values has been checked against measurements.", "atoms_in_the_cell": {"Al": 5, "La": 9, "O": 53, "Si": 16}, "shows_crystalline_order": false, "formation_energy_ev_per_atom": -3.198, "r2scan_gap_ev": 4.43, "hse06_gap_ev": 5.645, "relaxation": {"converged": true, "steps": 7, "energy_change_ev": -0.116, "largest_force_left_ev_per_angstrom": 0.045}, "structure_from_the_learned_potential": {"cubic_cell_side_angstrom": 10.658, "positions_angstrom": {"Al": [[5.482, 1.67, 3.123], [3.648, 2.88, 0.77], [7.287, 7.119, 2.862], [3.296, 3.503, 3.983], [8.985, 0.343, 0.869]], "La": [[3.912, 6.931, 2.371], [0.657, 8.269, 4.199], [6.644, 4.994, 0.198], [0.289, 7.29, 0.476], [7.335, 2.571, 6.063], [2.02, 0.162, 1.81], [6.532, 6.247, 7.595], [5.145, 9.31, 5.601], [0.523, 2.382, 6.02]], "O": [[0.175, 4.601, 7.733], [5.515, 0.317, 9.626], [3.096, 10.032, 8.559], [3.054, 10.01, 5.899], [6.51, 9.088, 1.042], [5.509, 2.764, 0.184], [8.719, 0.193, 2.598], [8.271, 4.648, 9.084], [2.869, 7.059, 0.31], [5.323, 0.018, 3.723], [0.851, 6.055, 2.712], [3.987, 2.558, 2.602], [7.251, 7.361, 9.754], [1.538, 3.595, 3.862], [9.295, 9.226, 7.457], [10.032, 7.004, 6.161], [4.916, 5.911, 9.419], [3.61, 2.517, 5.391], [7.192, 8.201, 6.326], [3.307, 1.299, 10.462], [1.157, 8.708, 6.992], [6.062, 8.371, 3.351], [7.807, 1.342, 0.035], [10.435, 3.452, 10.024], [3.758, 4.661, 0.623], [2.137, 5.896, 6.434], [6.485, 2.653, 4.05], [2.876, 7.54, 4.462], [3.763, 5.169, 4.343], [10.527, 1.24, 0.828], [9.305, 1.657, 4.837], [8.99, 9.38, 0.122], [1.19, 0.709, 7.255], [6.127, 5.972, 2.178], [10.284, 3.766, 2.006], [2.227, 5.496, 9.135], [2.549, 3.566, 7.445], [1.028, 8.82, 1.941], [9.299, 2.656, 7.583], [0.508, 0.109, 3.807], [10.113, 4.79, 4.583], [4.645, 6.905, 6.264], [8.385, 7.264, 1.436], [1.851, 2.822, 1.061], [8.497, 6.768, 4.061], [5.322, 3.836, 7.027], [8.028, 5.107, 6.138], [4.192, 1.613, 7.845], [9.113, 9.638, 4.905], [7.186, 0.103, 6.374], [4.002, 9.341, 1.977], [5.8, 0.702, 1.604], [10.555, 7.313, 8.885]], "Si": [[0.39, 4.588, 3.223], [9.613, 3.839, 8.651], [8.184, 9.494, 6.295], [3.385, 6.334, 5.453], [3.47, 5.801, 10.133], [7.748, 8.314, 0.295], [4.002, 2.934, 6.92], [1.752, 4.968, 7.711], [10.398, 8.018, 7.475], [6.215, 1.274, 0.102], [9.098, 5.911, 5.27], [5.571, 9.693, 2.313], [2.116, 10.068, 7.191], [3.978, 0.64, 9.127], [9.536, 0.313, 3.966], [0.275, 2.836, 0.784]]}}, "structure_relaxed_by_dft": {"cubic_cell_side_angstrom": 10.658, "positions_angstrom": {"Al": [[5.492, 1.667, 3.107], [3.64, 2.885, 0.76], [7.288, 7.107, 2.85], [3.293, 3.481, 3.99], [8.968, 0.352, 0.87]], "La": [[3.934, 6.925, 2.372], [0.692, 8.315, 4.251], [6.686, 4.993, 0.204], [0.308, 7.239, 0.502], [7.323, 2.587, 6.022], [2.03, 0.177, 1.81], [6.554, 6.277, 7.611], [5.139, 9.3, 5.586], [0.509, 2.369, 6.051]], "O": [[0.21, 4.598, 7.729], [5.509, 0.338, 9.598], [3.103, 10.02, 8.542], [3.006, 10.002, 5.867], [6.521, 9.108, 1.036], [5.481, 2.77, 0.171], [8.713, 0.17, 2.598], [8.309, 4.7, 9.065], [2.861, 7.056, 0.309], [5.394, 0.016, 3.726], [0.887, 6.055, 2.724], [3.957, 2.517, 2.598], [7.264, 7.393, 9.734], [1.536, 3.582, 3.854], [9.254, 9.21, 7.487], [10.025, 7.017, 6.17], [4.927, 5.911, 9.442], [3.591, 2.485, 5.39], [7.18, 8.195, 6.319], [3.284, 1.308, 10.433], [1.132, 8.71, 6.994], [6.035, 8.341, 3.319], [7.776, 1.362, 0.062], [10.418, 3.484, 10.037], [3.756, 4.677, 0.664], [2.182, 5.875, 6.454], [6.479, 2.695, 3.995], [2.896, 7.523, 4.477], [3.772, 5.143, 4.35], [10.508, 1.265, 0.863], [9.304, 1.653, 4.834], [8.99, 9.398, 0.113], [1.16, 0.687, 7.283], [6.128, 5.957, 2.162], [10.286, 3.804, 2.001], [2.249, 5.45, 9.162], [2.557, 3.532, 7.456], [1.06, 8.807, 1.944], [9.307, 2.671, 7.591], [0.499, 0.089, 3.806], [10.118, 4.801, 4.588], [4.67, 6.896, 6.262], [8.375, 7.259, 1.414], [1.842, 2.845, 1.045], [8.504, 6.781, 4.054], [5.318, 3.82, 7.009], [8.036, 5.114, 6.148], [4.18, 1.585, 7.811], [9.115, 9.638, 4.927], [7.161, 0.103, 6.355], [3.994, 9.353, 1.982], [5.748, 0.701, 1.58], [10.559, 7.323, 8.901]], "Si": [[0.402, 4.598, 3.238], [9.623, 3.858, 8.637], [8.162, 9.497, 6.309], [3.414, 6.312, 5.454], [3.485, 5.8, 10.154], [7.753, 8.333, 0.284], [4.001, 2.919, 6.908], [1.792, 4.941, 7.724], [10.375, 8.029, 7.501], [6.185, 1.283, 0.093], [9.098, 5.917, 5.272], [5.574, 9.699, 2.305], [2.102, 10.065, 7.181], [3.968, 0.64, 9.112], [9.522, 0.306, 3.974], [0.263, 2.853, 0.787]]}}, "run_times": ["a learned potential's quench at 7 K/ps in LAMMPS, 4 melts to a run, 4 runs (398 to 401 atoms): 4,823 to 4,955 s each on 4 vCPUs (AMD EPYC).", "a learned potential's quench of 6 small cells in LAMMPS (80 atoms): 303 s on 4 vCPUs (AMD EPYC).", "r²SCAN relaxation, 6 runs (80 to 83 atoms): 30 to 73 s each on 16 vCPUs (AMD EPYC).", "r²SCAN single point, 6 runs (80 to 83 atoms): 6 to 11 s each on 16 vCPUs (AMD EPYC, Intel Xeon).", "HSE06 single point, 6 runs (80 to 83 atoms): 14 to 23 s each on 16 vCPUs (AMD EPYC)."]}